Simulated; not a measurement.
{"formula": "BaY4Zn5", "space_group": "P4/mmm", "property": "plasma frequency and Fermi velocity", "method": {"name": "r²SCAN", "program": "The DFT code and BoltzTraP2 26.3.1", "known_error": "In our tests on 28 metals, its plasma frequencies missed the measured ones by 13% in the median and were mostly too high, most of all in the magnets Fe and FeSn, at 1.7 and 2.6 times the measured."}, "notes": ["BoltzTraP2 interpolated the bands from 546 irreducible k-points. The sums over the Fermi surface are at 300 K, without spin–orbit coupling. The plasma frequency is Drude's, unscreened. All electrons are taken to have one mean free path λ, which isn't calculated. Correlations that make electrons heavier are left out."], "structure": {"cell": {"a": 3.634, "c": 18.444}, "sites": [["Ba", "1a", 0, 0, 0], ["Y", "2g", 0, 0, 0.2151], ["Y", "2g", 0, 0, 0.4053], ["Zn", "1d", 0.5, 0.5, 0.5], ["Zn", "2h", 0.5, 0.5, 0.1301], ["Zn", "2h", 0.5, 0.5, 0.309]], "relaxed_in": "r²SCAN", "starting_structure": "a guess, made by putting other elements into a structure that a learned potential had relaxed, and scaling its cell"}, "values": {"plasma_frequency_eV": 3.48, "rms_fermi_velocity_1e5_m_per_s": 3.69, "resistivity_times_mean_free_path_1e-16_ohm_m2": 16.6, "lowest_plasma_frequency_eV": 2.41, "highest_plasma_frequency_eV": 3.9, "resistivity_times_mean_free_path_along_best_axis_1e-16_ohm_m2": 13.3, "resistivity_times_mean_free_path_along_worst_axis_1e-16_ohm_m2": 32.4}, "ground_state": {"method": "r²SCAN", "program": "dft", "energy_above_hull_meV_per_atom": 44, "magnetic_order": "none"}, "notes_on_the_results": {"notes": ["The plasma frequency is 3.90 eV in the ab plane and 2.41 along c, with a root mean square of 3.48. On their own k-mesh, these sums have 0.83 states per eV and atom at the Fermi level.", "The resistivity times λ is 13.3 × 10⁻¹⁶ Ω m² in the ab plane and 32.4 along c, with a harmonic mean of 16.6."]}, "run_times": {"this_property": ["r²SCAN single point with band energies (10 atoms, 256 k-points, bands at 45 k-points): 17 s on 4 vCPUs (Intel Xeon).", "r²SCAN single point with band energies, 6 runs (10 atoms, 256 k-points): from 13 s (bands at 108 k-points) to 20 s (bands at 320 k-points) on 16 vCPUs (AMD EPYC), summing to 1.7 min.", "BoltzTraP2, band interpolation and Boltzmann transport, 4 runs (10 atoms): from 4 s (10 bands, 45 irreducible k-points) to 6 s (11 bands, 546 irreducible k-points) on 4 vCPUs (Intel Xeon), summing to 19 s.", "Together these used 29 vCPU-minutes."]}}